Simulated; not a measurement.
{"material": "amorphous Si₈₆Ta₉Sc₅ oxynitride with 20% N", "family": "silicate, aluminate and oxynitride glasses", "design": {"Al": 0, "Mg": 0, "Sr": 0, "La": 0, "Y": 0, "Sc": 5, "Ta": 9, "Ti": 0, "nitrogen": 20}, "nominal_atomic_percent": {"Si": 30.32, "Ta": 3.17, "Sc": 1.76, "O": 51.8, "N": 12.95}, "method": "One small cell of this glass, which a learned potential quenched from the melt. r²SCAN in the DFT code relaxed the atoms without spin, in a cell whose volume the potential had set, and HSE06 was run on the result. A gap lies between a cell's highest filled and lowest empty levels at Γ, so tail and defect states count. The formation energy is from the elements' crystals and O₂ and N₂ molecules, with no correction. The quench is many orders of magnitude faster than any real melt's, and the glass has no hydrogen or pores, so a deposited film may be denser or lighter. This composition may crystallise, unmix or lose nitrogen when it is really melted.", "check_against_measurements": "None of these values has been checked against measurements.", "atoms_in_the_cell": {"N": 10, "O": 41, "Sc": 2, "Si": 24, "Ta": 2}, "shows_crystalline_order": false, "formation_energy_ev_per_atom": -2.551, "r2scan_gap_ev": 3.834, "hse06_gap_ev": 4.855, "relaxation": {"converged": true, "steps": 7, "energy_change_ev": -0.094, "largest_force_left_ev_per_angstrom": 0.046}, "structure_from_the_learned_potential": {"cubic_cell_side_angstrom": 10.344, "positions_angstrom": {"N": [[0.454, 1.824, 1.47], [3.066, 2.986, 0.706], [9.946, 5.873, 3.382], [8.807, 4.533, 5.156], [4.719, 7.18, 8.689], [3.403, 0.774, 4.549], [4.171, 9.137, 6.444], [5.807, 2.626, 0.046], [0.924, 4.563, 1.339], [2.416, 3.927, 6.686]], "O": [[0.241, 2.261, 7.066], [4.756, 6.662, 3.057], [4.67, 3.005, 5.269], [7.875, 0.842, 0.39], [9.178, 3.767, 10.28], [9.998, 4.537, 7.83], [3.465, 6.235, 5.82], [8.205, 8.634, 9.984], [6.153, 0.94, 4.13], [2.883, 0.584, 1.84], [7.09, 5.227, 3.111], [1.458, 3.507, 9.211], [4.789, 2.433, 2.676], [3.259, 8.801, 3.226], [7.522, 3.899, 8.304], [10.288, 8.148, 8.329], [0.863, 5.994, 5.878], [6.307, 7.178, 5.806], [3.651, 1.48, 7.121], [9.003, 7.248, 5.629], [7.637, 9.342, 5.014], [8.548, 6.226, 9.135], [0.993, 10.309, 3.476], [6.601, 1.453, 8.439], [8.789, 0.73, 3.353], [2.742, 5.679, 9.936], [2.088, 6.716, 2.35], [5.049, 4.729, 1.418], [3.938, 7.729, 0.81], [2.007, 0.656, 9.747], [8.953, 3.476, 2.497], [7.725, 8.301, 7.569], [8.048, 1.479, 5.778], [4.958, 3.632, 7.831], [9.82, 9.697, 1.39], [9.877, 0.158, 9.181], [6.577, 6.886, 1.15], [2.059, 4.739, 3.978], [5.577, 10.042, 10.313], [1.778, 10.114, 6.841], [2.28, 8.275, 9.234]], "Sc": [[8.81, 3.014, 6.532], [5.977, 8.127, 10.149]], "Si": [[9.776, 5.948, 5.115], [2.243, 5.203, 5.546], [7.663, 8.055, 5.947], [4.775, 1.794, 4.155], [8.786, 7.776, 8.683], [8.842, 4.651, 8.993], [10.029, 3.365, 1.289], [7.674, 0.55, 4.548], [1.03, 3.498, 7.672], [3.352, 7.159, 9.693], [3.909, 3.022, 6.722], [1.148, 5.466, 2.776], [6.402, 1.028, 10.052], [8.96, 10.05, 0.074], [2.125, 4.287, 0.13], [2.615, 10.279, 3.287], [3.515, 7.463, 2.395], [6.151, 3.013, 8.73], [3.277, 0.176, 6.202], [8.589, 4.718, 3.473], [2.094, 1.531, 0.79], [5.921, 5.87, 2.189], [10.152, 0.519, 2.499], [4.685, 3.163, 1.241]], "Ta": [[1.196, 9.696, 8.569], [4.651, 7.427, 6.723]]}}, "structure_relaxed_by_dft": {"cubic_cell_side_angstrom": 10.344, "positions_angstrom": {"N": [[0.447, 1.826, 1.474], [3.059, 2.992, 0.701], [9.953, 5.884, 3.411], [8.784, 4.529, 5.172], [4.733, 7.168, 8.656], [3.383, 0.765, 4.565], [4.188, 9.136, 6.445], [5.772, 2.585, 0.047], [0.916, 4.572, 1.342], [2.416, 3.917, 6.678]], "O": [[0.231, 2.286, 7.043], [4.781, 6.686, 3.04], [4.699, 2.968, 5.296], [7.858, 0.819, 0.4], [9.158, 3.786, 10.293], [9.977, 4.547, 7.841], [3.461, 6.234, 5.809], [8.215, 8.64, 9.972], [6.139, 0.907, 4.113], [2.882, 0.593, 1.841], [7.092, 5.242, 3.114], [1.437, 3.51, 9.215], [4.761, 2.429, 2.693], [3.257, 8.804, 3.213], [7.496, 3.937, 8.337], [10.308, 8.145, 8.311], [0.861, 5.964, 5.921], [6.331, 7.174, 5.814], [3.648, 1.463, 7.149], [9.023, 7.249, 5.663], [7.659, 9.348, 5.017], [8.531, 6.254, 9.123], [0.984, 10.295, 3.468], [6.648, 1.485, 8.435], [8.785, 0.744, 3.346], [2.759, 5.679, 9.939], [2.108, 6.721, 2.311], [5.046, 4.717, 1.439], [3.964, 7.724, 0.792], [2.013, 0.654, 9.754], [8.955, 3.494, 2.503], [7.723, 8.322, 7.575], [8.023, 1.51, 5.744], [4.944, 3.613, 7.848], [9.814, 9.686, 1.402], [9.889, 0.152, 9.192], [6.581, 6.854, 1.105], [2.063, 4.773, 3.972], [5.582, 10.016, 10.228], [1.763, 10.105, 6.861], [2.307, 8.276, 9.226]], "Sc": [[8.771, 3.014, 6.554], [6.011, 8.106, 10.103]], "Si": [[9.78, 5.929, 5.151], [2.241, 5.204, 5.539], [7.677, 8.058, 5.952], [4.767, 1.77, 4.163], [8.805, 7.796, 8.669], [8.831, 4.676, 9.002], [10.022, 3.373, 1.296], [7.667, 0.553, 4.54], [1.007, 3.522, 7.661], [3.387, 7.156, 9.679], [3.905, 3.004, 6.731], [1.147, 5.497, 2.771], [6.402, 1.007, 10.023], [8.964, 10.048, 0.081], [2.115, 4.3, 0.126], [2.606, 10.277, 3.287], [3.53, 7.468, 2.376], [6.146, 3.017, 8.75], [3.266, 0.164, 6.224], [8.593, 4.736, 3.482], [2.089, 1.537, 0.795], [5.93, 5.874, 2.179], [10.145, 0.513, 2.5], [4.679, 3.154, 1.255]], "Ta": [[1.207, 9.682, 8.599], [4.662, 7.412, 6.701]]}}, "run_times": ["a learned potential's quench at 7 K/ps in LAMMPS, 4 melts to a run, 4 runs (397 to 400 atoms): 3,427 to 4,502 s each on 4 vCPUs (AMD EPYC).", "a learned potential's quench of 6 small cells in LAMMPS (79 atoms): 339 s on 4 vCPUs (AMD EPYC).", "r²SCAN relaxation, 6 runs (77 to 79 atoms): 27 to 82 s each on 16 vCPUs (AMD EPYC).", "r²SCAN single point, 6 runs (77 to 79 atoms): 6 to 14 s each on 16 vCPUs (AMD EPYC, Intel Xeon).", "HSE06 single point, 6 runs (77 to 79 atoms): 15 to 25 s each on 16 vCPUs (AMD EPYC, Intel Xeon)."]}